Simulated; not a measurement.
{"series": "The wires of W2N (fcc metal with ordered N in half of its octahedral holes) along [001]", "what_changes": "the diameter, and with it the cross-section's shape and any surplus element", "about": "These values are gathered from the members' own records, and the series may have further members that aren't given here. A pair of members is compared in the methods that have both. The methods disagree on it if two put it in opposite orders, each by more than any stated margin, and it's otherwise too close to tell if one is within that margin. Signs are counted likewise. A percentage is null where the mean size is within the margin. Agreement between methods doesn't show that they're right.", "quantities": [{"quantity": "the ballistic conductance per area along [001], in 1/(fΩ m²)", "methods_and_checks": [{"for": ["0.48 nm, of W8N4"], "about": "Plane-wave DFT in VASP, for perfect, free-standing cuts through the crystal, relaxed in r²SCAN in their shortest repeat, and scaled to each other method's lattice. Sizes are nominal. The ballistic conductance counts the open channels at 300 K, and isn't a resistivity. It hasn't been checked against measurements."}, {"for": ["0.59 nm, of W12N6"], "about": "Plane-wave DFT in VASP, for perfect, free-standing cuts through the crystal, relaxed in r²SCAN in their shortest repeat, and scaled to each other method's lattice. PBEsol+SOC has spin–orbit coupling. Sizes are nominal. The ballistic conductance counts the open channels at 300 K, and isn't a resistivity. It hasn't been checked against measurements."}], "members": [{"member": "0.48 nm, of W8N4", "note": "In PBEsol and RPBE the structure from r²SCAN's first relaxation is over 10 meV lower than this one, and has a conductance that differs by over a tenth. So any agreement between the methods rests on this structure. It has moments in r²SCAN, unlike the bulk in these runs. r²SCAN tends to overestimate a metal's moments, so they may be too large or spurious. The methods differ by over half on the largest moment, which is part of their spread. In r²SCAN two starts ended in different states of the spins, and this is the lowest that we found. In r²SCAN, PBEsol and RPBE it has a gap, so only thermal carriers conduct, and their number is very unsure, as these functionals usually underestimate gaps. The work function is then counted from within that gap.", "r²SCAN": 0.0163, "PBEsol": 0.37, "RPBE": 0.236}, {"member": "0.59 nm, of W12N6", "note": "It has moments in r²SCAN, unlike the bulk in these runs. r²SCAN tends to overestimate a metal's moments, so they may be too large or spurious. The methods differ by over half on the largest moment, which is part of their spread. In r²SCAN two starts ended in different states of the spins, and this is the lowest that we found. In r²SCAN and RPBE it has a gap, so only thermal carriers conduct, and their number is very unsure, as these functionals usually underestimate gaps. The work function is then counted from within that gap. In PBEsol the conductance changes by over half within 0.1 eV of the chemical potential, so a small error in the levels would move it much.", "r²SCAN": 0.0273, "PBEsol": 0.243, "RPBE": 0.208, "PBEsol+SOC": 0.296}], "agreement": {"margin": 0.02, "all methods": {"on_each_member's_sign": {"agree": 1, "disagree": 0, "too_close_to_tell": 1}, "on_each_pair's_order": {"agree": 0, "disagree": 0, "too_close_to_tell": 1}}, "PBEsol against r²SCAN": {"on_each_member's_sign": {"agree": 1, "disagree": 0, "too_close_to_tell": 1}, "on_each_pair's_order": {"agree": 0, "disagree": 0, "too_close_to_tell": 1}, "mean_difference": 0.285, "mean_absolute_difference_as_percent_of_the_mean_size": 1306.0, "mean_absolute_difference_in_changes_between_members_as_percent_of_their_mean_size": null}, "RPBE against r²SCAN": {"on_each_member's_sign": {"agree": 1, "disagree": 0, "too_close_to_tell": 1}, "on_each_pair's_order": {"agree": 0, "disagree": 0, "too_close_to_tell": 1}, "mean_difference": 0.2, "mean_absolute_difference_as_percent_of_the_mean_size": 918.3, "mean_absolute_difference_in_changes_between_members_as_percent_of_their_mean_size": null}}}, {"quantity": "the excess energy over the bulk and any surplus element, for the nominal surface, in J/m²", "methods_and_checks": [{"for": ["0.48 nm, of W8N4"], "about": "Plane-wave DFT in VASP, for perfect, free-standing cuts through the crystal, relaxed in r²SCAN in their shortest repeat, and scaled to each other method's lattice. Sizes are nominal. The ballistic conductance counts the open channels at 300 K, and isn't a resistivity. It hasn't been checked against measurements."}, {"for": ["0.59 nm, of W12N6"], "about": "Plane-wave DFT in VASP, for perfect, free-standing cuts through the crystal, relaxed in r²SCAN in their shortest repeat, and scaled to each other method's lattice. PBEsol+SOC has spin–orbit coupling. Sizes are nominal. The ballistic conductance counts the open channels at 300 K, and isn't a resistivity. It hasn't been checked against measurements."}], "members": [{"member": "0.48 nm, of W8N4", "note": "In PBEsol and RPBE the structure from r²SCAN's first relaxation is over 10 meV lower than this one, and has a conductance that differs by over a tenth. So any agreement between the methods rests on this structure. It has moments in r²SCAN, unlike the bulk in these runs. r²SCAN tends to overestimate a metal's moments, so they may be too large or spurious. The methods differ by over half on the largest moment, which is part of their spread. In r²SCAN two starts ended in different states of the spins, and this is the lowest that we found. In r²SCAN, PBEsol and RPBE it has a gap, so only thermal carriers conduct, and their number is very unsure, as these functionals usually underestimate gaps. The work function is then counted from within that gap.", "r²SCAN": 2.77, "PBEsol": 2.99, "RPBE": 2.34}, {"member": "0.59 nm, of W12N6", "note": "It has moments in r²SCAN, unlike the bulk in these runs. r²SCAN tends to overestimate a metal's moments, so they may be too large or spurious. The methods differ by over half on the largest moment, which is part of their spread. In r²SCAN two starts ended in different states of the spins, and this is the lowest that we found. In r²SCAN and RPBE it has a gap, so only thermal carriers conduct, and their number is very unsure, as these functionals usually underestimate gaps. The work function is then counted from within that gap. In PBEsol the conductance changes by over half within 0.1 eV of the chemical potential, so a small error in the levels would move it much.", "r²SCAN": 2.74, "PBEsol": 2.95, "RPBE": 2.3}], "agreement": {"margin": 0.03, "all methods": {"on_each_member's_sign": {"agree": 2, "disagree": 0}, "on_each_pair's_order": {"agree": 0, "disagree": 0, "too_close_to_tell": 1}}, "PBEsol against r²SCAN": {"on_each_member's_sign": {"agree": 2, "disagree": 0}, "on_each_pair's_order": {"agree": 0, "disagree": 0, "too_close_to_tell": 1}, "mean_difference": 0.215, "mean_absolute_difference_as_percent_of_the_mean_size": 7.8, "mean_absolute_difference_in_changes_between_members_as_percent_of_their_mean_size": null}, "RPBE against r²SCAN": {"on_each_member's_sign": {"agree": 2, "disagree": 0}, "on_each_pair's_order": {"agree": 0, "disagree": 0, "too_close_to_tell": 1}, "mean_difference": -0.435, "mean_absolute_difference_as_percent_of_the_mean_size": 15.8, "mean_absolute_difference_in_changes_between_members_as_percent_of_their_mean_size": null}}}]}